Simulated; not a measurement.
{"reaction": "Hf(MeCp)2(CH3)2 + cyclo[NHSiH2NHSiH2] → Hf(cyclo[NSiH2NHSiH2])(MeCp)(CH3)2 + MeCpH", "site": "cyclo[NHSiH2NHSiH2] stands for a silazane ring of two Si. The surface is silicon nitride.", "what": "Exchange. It breaks Hf–C and H–N, and makes Hf–N and H–C.", "abbreviations": {"MeCpH": "1-methylcyclopentadiene, C6H8", "MeCp": "methylcyclopentadienyl, C6H7"}, "about": "In area-selective deposition, unwanted growth often starts at a few sites or flaws of the surface that should stay bare. This is one first reaction at such a site, of a precursor, a fragment of one, an inhibitor, a co-reactant or a by-product. The second reactant is a small molecule that stands for one site of a surface, and its other groups only cap the bonds that would go on into the solid. It's free in the gas, so it lacks the solid's stiffness, crowding and neighbouring sites, and a cap that bends round and binds can set a value or a trend. Each molecule is taken as a monomer, though some dimerise, as many of Al's do. The entropies and rates are those of two free molecules, so they don't give a chance of sticking to a surface. The reaction was listed by rule, so the same pair may react faster in another way, and its molecules may never have been made. A complex may be held by a cap, and needn't be the lowest. Formulas show which atoms were joined at the start, and no multiple bonds.", "method": {"program": "PySCF 2.15.1, in Gaussian basis sets with density fitting. Elements beyond Kr have scalar-relativistic core potentials, and lighter ones no relativity.", "search": "The learned potential OrbMol-v2 searched each molecule's shapes, conformers and spins. It sought the path from random guesses with the bonds half made, and by drawing the free molecules together, and followed each saddle down on both sides. Isomers of one complex are taken to interconvert freely.", "structures": "The lowest few forms of each molecule and the lowest path's saddles were relaxed in ωB97X-D3(BJ), in def2-TZVP with def2-SVP on C and H. So were that path's intermediates, and the reactants' complex and the deepest one where the potential binds them by over 34 kJ/mol, in one whole spin. That functional also gave the harmonic vibrations (by finite differences), the dipoles, the Mayer bond orders and the Hirshfeld charges, whose free atoms are spherical, spin-restricted Hartree–Fock ones.", "energies": "Single points on those structures in def2-TZVPD, with no counterpoise correction. ωB97M-V is the main method, and each molecule has the spin that is lowest in it. Open shells are unrestricted, and so is a singlet saddle, pair's complex or molecule with a partly filled d shell, where ωB97X-D3(BJ) finds that lower. Those states were tested for stability only in that functional, from which the others start. The d⁰ molecules of Cr, Ru and Os were tested too, unless a doubt says otherwise, but are taken as open shells only where all four functionals prefer that by 8 kJ/mol or more, since exact exchange favours it. Other singlet molecules are restricted and untested. r²SCAN has no exact exchange, and usually puts barriers too low. Spin–orbit coupling is left out, but for the levels of free O, OH and halogen atoms, which are from separate first-order PBE0 runs in our DFT code.", "thermal_terms": "Ideal gases at 1 bar, of rigid rotors with unscaled harmonic vibrations, each in one conformer. The entropy of modes under about 100 cm⁻¹ is damped by Grimme's formula. All the methods share these terms.", "rates": "Transition-state theory from the free reactants over each saddle, with Eckart's tunnelling. That is in series with their meeting, as hard spheres 5 Å across, and with the products' parting, by detailed balance with such a meeting (or for a single product, with its falling apart at kT/h). They're forward rates, in the limit of high pressure, with any complex in a steady state. An error of 10 kJ/mol changes one eightfold at 300 °C. The shared entropies' error can be tenfold too, and isn't in the spread."}, "known_errors": ["Against measurements on small molecules, ωB97M-V missed three of our five marks. Its reaction enthalpies are off by 7 kJ/mol on average (8%) in 27 cases with no transition metal, which passed, and by 20 (24%) in 14 with one, which missed. Its 16 rates of abstraction are off threefold on average, which passed. Its 12 other rates are off twentyfold, and their changes between like cases by 106%, which missed. The worst are its only two of transition metals: Ti(NMe2)4 with NH3 is ten million times too slow, for no known reason, and Fe(CO)4 with H2, which changes spin, 20,000 times too fast. Its 20 activation energies are off by 7 kJ/mol (42%), which missed. In that order CCSD(T), which lacks that Ti case, is off by 6%, 16%, elevenfold, eightfold and 21%. Four more cases have no calculated rate. Nearly all the rates are of silanes and germanes, and none is of Mo, W, Ru, Rh or Ir, nor of an exchange between centres, a silylation, an addition to an oxo or a transfer of O.", "In 47 random cases with a rate, most of them small, a separate search from other random starts gave one over ten times higher in 1 (2%), by 300,000 times, and over ten times lower in 2.", "DFT refines only the potential's lowest saddle for a stage, unless that fails. ", "No site's model was checked against a measurement on a surface. So a small difference between two sites may be chance."], "molecules": {"Hf(MeCp)2(CH3)2": {"spin": "singlet", "reacting_bonds": ["Hf–C 2.49 Å, order 0.36; summed over that group's 5 donor atoms, 1.62"], "charges_e": ["Hf +0.53"], "dipole_D": 1.94, "symmetry_number": 2}, "cyclo[NHSiH2NHSiH2]": {"spin": "singlet", "reacting_bonds": ["H–N 1.00 Å, order 0.96"], "dipole_D": 0.0, "symmetry_number": 4}, "Hf(cyclo[NSiH2NHSiH2])(MeCp)(CH3)2": {"spin": "singlet", "reacting_bonds": ["Hf–N 2.03 Å, order 0.96"], "charges_e": ["Hf +0.67"], "dipole_D": 1.73, "symmetry_number": 1}, "MeCpH": {"spin": "singlet", "reacting_bonds": ["H–C 1.11 Å, order 0.92"], "dipole_D": 0.74, "symmetry_number": 1}}, "reaction_enthalpy_at_298_K_kJ_mol": {"ωB97M-V": 61.1, "PW6B95-D3(BJ)": 66.2, "PBE0-D3(BJ)": 55.0, "r²SCAN-D4": 52.2, "range": "14.0 kJ/mol, 24% of their mean size", "signs": "agree"}, "of_which_zero_point_kJ_mol": -9.5, "reaction_entropy_at_298_K_J_mol_K": 52.6, "ωB97M-V_reaction_free_energy_at_1_bar_kJ_mol": {"100 °C": 42.4, "200 °C": 38.5, "300 °C": 34.9, "400 °C": 31.5}, "paths": [{"whole_spin": "singlet", "tries": 160, "path": "The lowest found. A lower one may exist.", "stages": [{"saddle_between": "the reactants' complex and the products' complex, by descents on the potential, whose saddle is like this one", "imaginary_mode_cm-1": "1268i", "enthalpy_over_the_free_reactants_at_298_K_kJ_mol": {"ωB97M-V": 122.5, "PW6B95-D3(BJ)": 121.4, "PBE0-D3(BJ)": 107.7, "r²SCAN-D4": 105.6, "range": "16.9 kJ/mol, 15% of their mean size", "signs": "agree"}, "of_which_zero_point_kJ_mol": -9.3, "entropy_at_298_K_J_mol_K": -181.8, "parting": ["Hf–C 2.74 Å, order 0.33; summed over that group's 5 donor atoms, 0.57", "H–N 1.40 Å, order 0.28"], "forming": ["Hf–N 2.19 Å, order 0.63", "H–C 1.34 Å, order 0.56"], "charge_on_the_first_reactants_atoms_e": 0.07, "structure_Å": "Hf 0.00 0.00 0.00; C -1.78 -1.02 0.91; H -1.93 -1.98 0.40; H -1.63 -1.25 1.98; H -2.73 -0.46 0.82; C 1.20 -1.82 0.58; H 0.80 -2.70 0.05; H 2.29 -1.78 0.37; H 1.09 -2.02 1.66; C 0.08 0.14 3.59; H -0.99 0.03 3.79; H 0.53 -0.86 3.50; H 0.54 0.64 4.46; C 0.32 0.96 2.35; C 1.56 1.10 1.66; H 2.49 0.60 1.92; C 1.37 2.01 0.59; H 2.14 2.35 -0.10; C 0.01 2.42 0.59; H -0.44 3.13 -0.09; C -0.63 1.76 1.68; H -1.68 1.85 1.95; C 1.70 2.58 -2.73; H 0.87 3.11 -2.25; H 2.62 2.80 -2.18; H 1.81 3.00 -3.74; C 1.44 1.10 -2.81; C 1.90 0.09 -1.96; H 2.65 0.21 -1.18; C 1.43 -1.19 -2.48; H 1.68 -2.16 -2.06; C 0.66 -0.95 -3.59; H 0.15 -1.70 -4.20; C 0.54 0.49 -3.75; H 0.19 0.99 -4.66; N -3.69 0.52 -2.19; H -4.68 0.57 -2.38; Si -2.48 -0.69 -2.42; H -2.22 -0.99 -3.85; H -2.68 -1.98 -1.72; N -1.28 0.41 -1.73; H -0.43 0.60 -2.83; Si -2.53 1.62 -1.55; H -2.25 2.84 -2.37; H -2.82 2.09 -0.17"}]}], "rates": {"°C": [100, 200, 300, 400], "log10_rate_constant_cm3_per_molecule_and_s": {"ωB97M-V": [-32.6, -29.1, -26.8, -25.1], "PW6B95-D3(BJ)": [-32.5, -29.0, -26.7, -25.0], "PBE0-D3(BJ)": [-30.6, -27.5, -25.4, -23.9], "r²SCAN-D4": [-30.3, -27.3, -25.2, -23.8], "range": [2.3, 1.8, 1.6, 1.3]}, "ωB97M-V_log10_chance_per_collision": [-23.1, -19.6, -17.3, -15.6], "ωB97M-V_limited_at_300_°C_by": "a saddle", "ωB97M-V_tunnelling_factor_at_the_highest_saddle": [3.3, 2.0, 1.6, 1.4]}, "doubts": ["Some of these results are doubtful; see the notes after them."], "notes_on_the_results": {"doubts": ["cyclo[NHSiH2NHSiH2] has an imaginary mode, of 164i cm⁻¹, which is counted as real. A lower structure may lie near."]}, "run_times": ["search over shapes, conformers and spins, with the learned potential OrbMol-v2, 2 runs (31 to 35 atoms): 167 to 327 s each on 16 vCPUs (AMD EPYC, Intel Xeon).", "ωB97X-D3(BJ) relaxations and vibrations, and single points in four functionals, in PySCF, 2 runs (31 to 35 atoms): 4,276 to 4,568 s each on 16 vCPUs (AMD EPYC).", "search over shapes, conformers and spins, with the learned potential OrbMol-v2, 2 runs (10 to 14 atoms): 27 to 28 s each on 4 vCPUs (AMD EPYC).", "ωB97X-D3(BJ) relaxations and vibrations, and single points in four functionals, in PySCF (10 atoms): 187 s on 8 vCPUs (AMD EPYC).", "ωB97X-D3(BJ) relaxations and vibrations, and single points in four functionals, in PySCF (14 atoms): 354 s on 4 vCPUs (AMD EPYC).", "search for a reaction's path, with the learned potential OrbMol-v2 (45 atoms): 3,365 s on 16 vCPUs (AMD EPYC).", "ωB97X-D3(BJ) saddle search and vibrations, and single points in four functionals, in PySCF (45 atoms): 9,518 s on 32 vCPUs (AMD EPYC).", "search for a reaction's path, with the learned potential OrbMol-v2 (45 atoms): 2,315 s on 32 vCPUs (AMD EPYC)."]}